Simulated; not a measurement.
{"material": "Pm-3m TmAu(110) on P6₃mc GaN(11-20)", "family": "metals on semiconductors and insulators", "design": {"substrate": "GaN", "film": "TmAu", "fit": 1}, "method": "One abrupt interface between two stoichiometric slabs in vacuum, at 0 K, with the film strained to the substrate. Indices are on the axes of each space group's standard setting. Each crystal was relaxed beforehand in r²SCAN+rVV10 in VASP. The learned potential PET-MAD ranked its faces and endings, and with D3 chose the arrangement, and but for magnetic metals and some other magnets set the film's thinning and inner displacements and each slab's far face, which DFT holds as they are. r²SCAN+rVV10 in our DFT code (PAW, 480 eV, dipole correction) relaxed up to 6 Å on each side of the interface, and the same atoms of each slab alone, for up to three pairs of endings. The values are those of the pair with the highest work of separation less the cost of its two cuts, which is the potential's less what the bare slabs gain in DFT. Band edges are those of the unstrained bulk crystals in HSE06, plus any spin–orbit shift from r²SCAN in VASP, lined up by the atoms' potentials in each slab's middle, and followed to the interface along any field there.", "check_against_measurements": {"summary": "The barriers were compared with published measurements on 249 pairs, whatever face was measured and with a pair's two barriers related by its measured gap, and were 0.45 eV off for electrons and 0.53 for holes (root mean square), with the largest misses on wide gaps. Their differences between two substrates under one metal beat predicting none, though for electrons only narrowly without the gaps of over 5 eV, but those between two metals on one substrate didn't: they were 0.44 eV off against 0.38, though 70% of those measured at 0.2 eV or more had the right sign. The works were compared with those of 62 pairs, mostly from liquid drops on ceramics or glass and then raised by 28% (the median by which the solid metals' calculated surface energies exceed their liquids' measured surface tensions), and were 0.76 J/m² too high on average, most of all on nitrides, SiC and diamond, and their differences were worse than predicting none (1.04 against 0.54 J/m²). The dipole is unchecked. Where two metals' barriers were calculated to differ by 0.65 eV or more, the measured difference was typically a third of that, so a ranking of metals is the calculation's, and may not hold in real contacts. The 25 electron barriers that were calculated at 0.6 eV or less, with 1.5 eV or more for holes, were 0.5 eV too low on average. About a fifth of the library was added after this comparison: most of its magnets, ordered alloys and semimetals, every crystal of over 24 atoms, and those with Pr, Nd or a noble gas. Eleven electron barriers with those metals, seven of them Cr's, were then 0.77 eV off, or 0.43 without Cr on BN, which was 2.2 eV too low. Three more were stopped unfinished.", "properties": {"electron barrier": {"bar": "missed, with an error in a change of substrate of 0.63 eV, against a bar of 0.40 and 1.31 for predicting no change", "least_change_taken_as_resolved": "0.65 eV"}, "hole barrier": {"bar": "missed, with an error in a change of substrate of 0.80 eV, against a bar of 0.40 and 1.71 for predicting no change", "least_change_taken_as_resolved": "0.8 eV"}}, "failed": {"a barrier's change between two metals on one substrate": "an error of 0.44 eV, against a bar of 0.40 and 0.38 for predicting no change", "work of separation": "an error in a change of 1.04 J/m², against a bar of 0.45 and 0.54 for predicting no change"}}, "known_limit": "Against measurements of liquid metals on crystals with a gap, this method's works of separation did worse than predicting no change. They are those of ideal, clean faces, and can be many times the measured ones, above all on diamond, SiC and nitrides. Where our DFT code holds a lanthanide's 4f shell in the core, it uses pslibrary's PAW files with an added f projector. That projector was set by agreement with VASP, so a repeat in VASP isn't wholly independent.", "warnings": ["The 4f electrons of Tm are held in the core, as for a trivalent atom, by pslibrary's PAW files with an added f projector that was set by agreement with VASP.", "Nothing tests how far the two crystals would react in time, or whether this interface could be grown. Other faces, endings or oxygen contents can give very different values."], "caution": "Some of these results are doubtful; see the notes after them.", "substrate": {"formula": "GaN", "space_group": "P6_3mc", "lattice_lengths_A": [3.182, 3.182, 5.183], "face": "(11-20)", "cells_in_the_ending": 1, "outer_planes_before_relaxing": "Ga₂N₂, Ga₂N₂ at 1.6 Å", "on_the_relaxed_bare_face": "each element's outermost atom lies at a depth of 0.0 Å for N and 0.2 Å for Ga", "hse06_gap_eV": 3.2, "r2scan_rvv10_gap_without_spin_orbit_coupling_eV": 2.32, "spin_orbit_coupling_included": true, "bare_ionisation_energy_eV": 6.62, "bare_electron_affinity_eV": 3.42}, "film": {"formula": "TmAu", "space_group": "Pm-3m", "lattice_lengths_A": [3.51, 3.51, 3.51], "face": "(110)", "cells_in_the_ending": 1, "outer_planes_before_relaxing": "TmAu, TmAu at 2.5 Å", "on_the_relaxed_bare_face": "each element's outermost atom lies at a depth of 0.0 Å for Tm and 0.2 Å for Au", "note": "The lattice lengths are the unstrained crystal's, and the bare levels the strained film's.", "bare_work_function_eV": 3.4}, "fit": "3 cells of TmAu(110) on 2 of GaN(11-20), with [1-10] along [0001], in 57.1 Å² and 126 atoms; the film is strained by +4.7% and +4.4% in the plane and −4.5% along its normal", "values": {"electron_barrier_eV": 1.16, "hole_barrier_eV": 2.04, "work_of_separation_J_per_m2": 2.22, "shortest_distance_across_A": 2.1, "interface_dipole_eV": -1.18}, "standard_errors": {}, "definitions": {"electron_barrier_eV": "The substrate's conduction edge less the Fermi level.", "hole_barrier_eV": "The Fermi level less the substrate's valence edge.", "work_of_separation_J_per_m2": "The energy to part the interface into two relaxed slabs, with the film still strained.", "shortest_distance_across_A": "The shortest distance between an atom of the substrate and one of the film.", "interface_dipole_eV": "How far joining raises the film's levels against the substrate's, from where a common vacuum level puts them."}, "search": ["the learned potential PET-MAD, with D3's dispersion, relaxed 32 placings, and has a work of separation of 1.98 J/m² for this one", "GaN ends, before relaxing and in one cell of its face, in Ga₂N₂, Ga₂N₂ at 1.6 Å", "TmAu ends, before relaxing and in one cell of its face, in TmAu, TmAu at 2.5 Å", "the potential has no spin, and was given Y in place of Tm"], "other_endings": [], "bonding": "shortest distance across 2.10 Å (Tm–N, the film's atom first); contacts within 1.17 times their covalent radii and 0.7 Å of both atoms' shortest: Tm–N 7.0 per nm² at 2.10–2.43 Å, Tm–Ga 3.5 per nm² at 2.60–2.85 Å, Au–Ga 5.3 per nm² at 2.65–2.80 Å", "structure": {"cell_A": [[5.183, 0.0, 0.0], [0.0, 11.024, 0.0], [0.0, 0.0, 43.2]], "symbols": "Ga Ga N N Ga Ga N N Ga Ga N N Ga Ga N N Ga Ga N N Ga Ga N N Ga Ga N N Ga Ga N N Ga Ga N N Ga Ga N N Ga Ga N N Ga Ga N N Ga Ga N N Ga Ga N N Ga Ga N N Ga Ga N N Ga Ga N N Ga Ga N N Ga Ga N N Ga Ga N N Ga Ga N N Ga Ga N N Ga Ga N N Ga Ga N N Tm Au Tm Au Tm Au Tm Au Tm Au Tm Au Tm Au Tm Au Tm Au Tm Au Tm Au Tm Au Tm Au Tm Au Tm Au", "substrate_atoms": 96, "positions_from_the_learned_potential_A": [[5.06, 0.73, 7.0], [2.46, 4.78, 7.0], [3.25, 0.93, 6.77], [0.66, 4.57, 6.77], [5.18, 3.65, 8.32], [2.59, 1.86, 8.32], [3.23, 3.68, 8.36], [0.64, 1.84, 8.36], [5.18, 0.91, 9.97], [2.59, 4.6, 9.97], [3.22, 0.93, 9.95], [0.63, 4.58, 9.94], [5.18, 3.67, 11.54], [2.59, 1.84, 11.54], [3.23, 3.67, 11.54], [0.64, 1.84, 11.54], [5.18, 0.92, 13.13], [2.59, 4.59, 13.13], [3.23, 0.92, 13.13], [0.64, 4.59, 13.13], [5.18, 3.67, 14.72], [2.59, 1.84, 14.72], [3.23, 3.67, 14.72], [0.64, 1.84, 14.72], [5.18, 0.92, 16.31], [2.59, 4.59, 16.31], [3.23, 0.92, 16.31], [0.64, 4.59, 16.31], [5.18, 3.67, 17.9], [2.59, 1.84, 17.9], [3.23, 3.67, 17.9], [0.64, 1.84, 17.9], [5.18, 0.92, 19.5], [2.6, 4.59, 19.49], [3.22, 0.92, 19.5], [0.65, 4.6, 19.48], [0.0, 3.65, 21.03], [2.57, 1.83, 21.08], [3.24, 3.65, 21.09], [0.62, 1.82, 21.11], [5.13, 0.97, 22.75], [2.66, 4.56, 22.7], [3.18, 0.9, 22.71], [0.71, 4.65, 22.53], [0.11, 3.9, 24.14], [2.41, 1.83, 24.25], [3.29, 3.62, 24.32], [0.5, 2.0, 24.31], [5.06, 6.24, 7.0], [2.46, 10.3, 7.0], [3.25, 6.45, 6.77], [0.66, 10.09, 6.77], [5.18, 9.17, 8.32], [2.59, 7.37, 8.32], [3.23, 9.19, 8.36], [0.64, 7.35, 8.36], [5.18, 6.42, 9.97], [2.59, 10.11, 9.97], [3.22, 6.44, 9.95], [0.63, 10.09, 9.94], [5.18, 9.19, 11.54], [2.59, 7.35, 11.54], [3.23, 9.19, 11.54], [0.64, 7.35, 11.54], [5.18, 6.43, 13.13], [2.59, 10.11, 13.13], [3.23, 6.43, 13.13], [0.64, 10.11, 13.13], [5.18, 9.19, 14.72], [2.59, 7.35, 14.72], [3.23, 9.19, 14.72], [0.64, 7.35, 14.72], [5.18, 6.43, 16.31], [2.59, 10.11, 16.31], [3.23, 6.43, 16.31], [0.64, 10.11, 16.31], [5.18, 9.19, 17.9], [2.59, 7.35, 17.9], [3.23, 9.19, 17.9], [0.64, 7.35, 17.9], [0.0, 6.43, 19.47], [2.59, 10.11, 19.48], [3.23, 6.42, 19.5], [0.64, 10.12, 19.49], [5.18, 9.22, 21.08], [2.6, 7.35, 21.08], [3.23, 9.19, 21.07], [0.65, 7.39, 21.03], [0.01, 6.46, 22.57], [2.59, 10.09, 22.65], [3.26, 6.4, 22.68], [0.64, 10.15, 22.71], [0.09, 9.14, 24.25], [2.6, 7.25, 24.31], [3.29, 9.1, 24.17], [0.67, 7.32, 24.12], [4.54, 10.74, 36.43], [1.95, 1.56, 36.22], [1.95, 10.74, 33.94], [4.54, 1.55, 34.06], [4.55, 10.74, 31.49], [1.96, 1.55, 31.49], [1.94, 10.79, 29.19], [4.67, 1.6, 29.12], [3.2, 10.05, 26.08], [1.69, 1.38, 26.86], [4.54, 3.39, 36.43], [1.95, 5.23, 36.22], [1.95, 3.39, 33.94], [4.54, 5.23, 34.06], [4.55, 3.39, 31.49], [1.96, 5.23, 31.49], [1.95, 3.49, 28.94], [4.56, 5.2, 29.06], [4.29, 2.7, 26.26], [2.58, 5.32, 26.45], [4.54, 7.07, 36.43], [1.95, 8.91, 36.22], [1.95, 7.07, 33.94], [4.54, 8.9, 34.06], [4.55, 7.06, 31.49], [1.96, 8.9, 31.49], [2.09, 7.12, 28.83], [4.39, 8.93, 29.22], [0.01, 6.51, 26.05], [0.65, 9.27, 26.92]], "relaxed_positions_A": [[5.06, 0.73, 7.0], [2.46, 4.78, 7.0], [3.25, 0.93, 6.77], [0.66, 4.57, 6.77], [5.18, 3.65, 8.32], [2.59, 1.86, 8.32], [3.23, 3.68, 8.36], [0.64, 1.84, 8.36], [5.18, 0.91, 9.97], [2.59, 4.6, 9.97], [3.22, 0.93, 9.95], [0.63, 4.58, 9.94], [5.18, 3.67, 11.54], [2.59, 1.84, 11.54], [3.23, 3.67, 11.54], [0.64, 1.84, 11.54], [5.18, 0.92, 13.13], [2.59, 4.59, 13.13], [3.23, 0.92, 13.13], [0.64, 4.59, 13.13], [5.18, 3.67, 14.72], [2.59, 1.84, 14.72], [3.23, 3.67, 14.72], [0.64, 1.84, 14.72], [5.18, 0.92, 16.31], [2.59, 4.59, 16.31], [3.23, 0.92, 16.31], [0.64, 4.59, 16.31], [5.18, 3.67, 17.9], [2.59, 1.84, 17.9], [3.23, 3.67, 17.9], [0.64, 1.84, 17.9], [5.18, 0.92, 19.5], [2.6, 4.59, 19.5], [3.22, 0.92, 19.5], [0.64, 4.6, 19.48], [0.01, 3.65, 21.05], [2.57, 1.83, 21.09], [3.24, 3.65, 21.09], [0.62, 1.82, 21.12], [5.12, 0.98, 22.77], [2.66, 4.56, 22.71], [3.17, 0.91, 22.71], [0.71, 4.65, 22.54], [0.16, 3.99, 24.21], [2.4, 1.86, 24.22], [3.27, 3.64, 24.35], [0.48, 2.02, 24.34], [5.06, 6.24, 7.0], [2.46, 10.3, 7.0], [3.25, 6.45, 6.77], [0.66, 10.09, 6.77], [5.18, 9.17, 8.32], [2.59, 7.37, 8.32], [3.23, 9.19, 8.36], [0.64, 7.35, 8.36], [5.18, 6.42, 9.97], [2.59, 10.11, 9.97], [3.22, 6.44, 9.95], [0.63, 10.09, 9.94], [5.18, 9.19, 11.54], [2.59, 7.35, 11.54], [3.23, 9.19, 11.54], [0.64, 7.35, 11.54], [5.18, 6.43, 13.13], [2.59, 10.11, 13.13], [3.23, 6.43, 13.13], [0.64, 10.11, 13.13], [5.18, 9.19, 14.72], [2.59, 7.35, 14.72], [3.23, 9.19, 14.72], [0.64, 7.35, 14.72], [5.18, 6.43, 16.31], [2.59, 10.11, 16.31], [3.23, 6.43, 16.31], [0.64, 10.11, 16.31], [5.18, 9.19, 17.9], [2.59, 7.35, 17.9], [3.23, 9.19, 17.9], [0.64, 7.35, 17.9], [0.0, 6.43, 19.48], [2.59, 10.1, 19.49], [3.23, 6.43, 19.5], [0.64, 10.12, 19.49], [5.18, 9.22, 21.09], [2.6, 7.35, 21.09], [3.23, 9.19, 21.08], [0.65, 7.4, 21.03], [0.02, 6.45, 22.58], [2.58, 10.09, 22.67], [3.26, 6.4, 22.67], [0.64, 10.16, 22.7], [0.11, 9.13, 24.25], [2.61, 7.23, 24.34], [3.28, 9.1, 24.18], [0.67, 7.3, 24.15], [4.58, 10.74, 36.15], [1.98, 1.56, 35.93], [1.99, 10.74, 33.66], [4.57, 1.55, 33.78], [4.58, 10.74, 31.21], [1.99, 1.55, 31.21], [1.96, 10.8, 29.01], [4.76, 1.6, 28.95], [3.26, 10.03, 26.07], [1.65, 1.32, 26.7], [4.58, 3.39, 36.15], [1.98, 5.23, 35.93], [1.99, 3.39, 33.66], [4.57, 5.23, 33.78], [4.58, 3.39, 31.21], [1.99, 5.23, 31.21], [1.93, 3.48, 28.75], [4.52, 5.13, 28.87], [4.27, 2.72, 26.2], [2.6, 5.33, 26.38], [4.58, 7.07, 36.15], [1.98, 8.91, 35.93], [1.99, 7.07, 33.66], [4.57, 8.9, 33.78], [4.58, 7.06, 31.21], [1.99, 8.9, 31.21], [2.12, 7.12, 28.67], [4.33, 8.93, 29.02], [0.02, 6.51, 26.05], [0.72, 9.26, 26.83]], "largest_force_eV_per_A": 0.056}, "notes_on_the_results": {"warnings": ["The joined cell has rearranged, moving an atom of Tm in TmAu by 1.6 Å, and another search could end elsewhere."]}, "run_times": ["structure search with the learned potential PET-MAD and D3 (126 atoms): 319 s on 16 vCPUs (AMD EPYC).", "r²SCAN+rVV10 potentials and edges of a bulk crystal in our DFT code (4 atoms): 6 s on 16 vCPUs (Intel Xeon).", "HSE06 band edges of a bulk crystal in our DFT code (4 atoms): 9 s on 16 vCPUs (Intel Xeon).", "r²SCAN+rVV10 relaxation of a slab in our DFT code, 3 runs (30 to 126 atoms): 53 to 300 s each on 16 vCPUs (Intel Xeon).", "r²SCAN+rVV10 single point of a slab in our DFT code, 3 runs (30 to 126 atoms): 33 to 479 s each on 16 vCPUs (Intel Xeon)."]}